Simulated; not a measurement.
{"series": "Selective deposition: MoO₂Cl₂ [dichlorodioxomolybdenum] on a layer of AcOH [acetic acid] on each surface", "what_changes": "the surface", "about": "These values are gathered from the members' own records, and the series may have further members that aren't given here. A pair of members is compared in the methods that have both. The methods disagree on it if two put it in opposite orders, each by more than any stated margin, and it's otherwise too close to tell if one is within that margin. Signs are counted likewise. A percentage is null where the mean size is within the margin. Agreement between methods doesn't show that they're right.", "quantities": [{"quantity": "the whole precursor's adsorption energy on the full layer, in eV", "methods_and_checks": ["Plane-wave PAW DFT on slabs in the DFT code. Learned potentials proposed the structures, r²SCAN+rVV10 converged them, and any other method is a single point on those. Energies have no zero-point terms. Each member has the fastest of its searched reactions, by transition-state theory at 250 °C and 10 Pa, so the sort can change along the series. A product can fall back until its by-product leaves, or until a further step uses it up, which is assumed to take a second. An H atom that splits off an arriving molecule on a metal is assumed not to return. The layer is one packing in a small periodic cell, on an ideal slab, and a missing molecule repeats in every cell. A real layer has a range of gaps, and boundaries and dirt, and can spread aside to make room. A co-reactant can also change it, as by hydrolysing a silane's remaining ligands. So these numbers don't say whether a real film grows. No barrier in a layer has been checked against a measurement. Forty cases on layers were searched again, from another seed and with twice the effort. In r²SCAN+rVV10, 76 bound states moved by 0.06 eV on average (5% of the binding), and three were lower by 0.2 to 0.9 eV. 126 reactions' tops moved by 0.15 eV (13% of their mean distance from the gas's level): 12 were lower by 0.2 to 1.3 eV, and 14 higher by 0.2 to 1.0. So the fastest rate at 250 °C moved over a hundredfold on 17 of 75 faces. Both searches share their potentials and their rules for sites, and can miss the same path. These are calculated steps on ideal slabs, and no forecast of whether or where a film grows, even where the methods agree. A rule that we built on such steps called 22 of 50 published cases of selective deposition rightly (44%), where always saying “no selectivity” gets 25."], "members": [{"member": "amorphous Al₂O₃ with 7.2 OH per nm²", "r²SCAN+rVV10": -0.94, "rev-vdW-DF2": -0.73, "optB88-vdW": -0.9, "HSE06-D3(BJ)": -0.96, "ωB97M-V": -1.0}, {"member": "amorphous HfO₂ with 6.7 OH per nm²", "r²SCAN+rVV10": -1.1, "rev-vdW-DF2": -0.92, "optB88-vdW": -1.08, "HSE06-D3(BJ)": -1.15, "ωB97M-V": -1.11}, {"member": "amorphous MoO₃ with 4.1 OH per nm² (a model of molybdenum's native oxide)", "r²SCAN+rVV10": -0.77, "rev-vdW-DF2": -0.6, "optB88-vdW": -0.8, "HSE06-D3(BJ)": -0.76}, {"member": "amorphous SiO₂ with 4.1 OH per nm²", "r²SCAN+rVV10": -0.81, "rev-vdW-DF2": -0.61, "optB88-vdW": -0.81, "HSE06-D3(BJ)": -0.8, "ωB97M-V": -0.81}, {"member": "amorphous Si₃N₄ with 4.3 NH₂ and 4.3 NH per nm²", "r²SCAN+rVV10": -1.16, "rev-vdW-DF2": -0.89, "optB88-vdW": -1.13, "HSE06-D3(BJ)": -1.2, "ωB97M-V": -1.29}, {"member": "amorphous Ta₂O₅ with 4.7 OH per nm²", "r²SCAN+rVV10": -1.37, "rev-vdW-DF2": -1.05, "optB88-vdW": -1.29, "HSE06-D3(BJ)": -1.42, "ωB97M-V": -1.42}, {"member": "amorphous TiO₂ with 4.1 OH per nm²", "r²SCAN+rVV10": -0.74, "rev-vdW-DF2": -0.59, "optB88-vdW": -0.85, "HSE06-D3(BJ)": -0.97, "ωB97M-V": -0.78}, {"member": "amorphous WO₃ with 4.1 OH per nm² (a model of tungsten's native oxide)", "r²SCAN+rVV10": -0.93, "rev-vdW-DF2": -0.72, "optB88-vdW": -0.99, "HSE06-D3(BJ)": -1.05, "ωB97M-V": -0.94}, {"member": "bare C54-TiSi₂(001)", "r²SCAN+rVV10": -2.15, "rev-vdW-DF2": -1.85, "optB88-vdW": -1.97}, {"member": "bare Co(0001)", "note": "It's held by a transfer of charge, with no bond, and so this depends on its coverage.", "r²SCAN+rVV10": -0.78, "rev-vdW-DF2": -0.6, "optB88-vdW": -0.74}, {"member": "bare Cu(111)", "r²SCAN+rVV10": -0.54, "rev-vdW-DF2": -0.44, "optB88-vdW": -0.57}, {"member": "bare Mo(110)", "r²SCAN+rVV10": -2.13, "rev-vdW-DF2": -1.71, "optB88-vdW": -1.89}, {"member": "bare Pt(111)", "r²SCAN+rVV10": -0.61, "rev-vdW-DF2": -0.51, "optB88-vdW": -0.64}, {"member": "bare Ru(0001)", "note": "It's held by a transfer of charge, with no bond, and so this depends on its coverage.", "r²SCAN+rVV10": -0.72, "rev-vdW-DF2": -0.64, "optB88-vdW": -0.79}, {"member": "bare TiN(100)", "note": "It's held by a transfer of charge, with no bond, and so this depends on its coverage.", "r²SCAN+rVV10": -0.81, "rev-vdW-DF2": -0.61, "optB88-vdW": -0.79}, {"member": "bare W(110)", "note": "It's held by a transfer of charge, with no bond, and so this depends on its coverage.", "r²SCAN+rVV10": -0.83, "rev-vdW-DF2": -0.73, "optB88-vdW": -0.87}, {"member": "bare cubic TaN(100), distorted", "note": "It's held by a transfer of charge, with no bond, and so this depends on its coverage. Our TaN(100) has only three planes, which may be too few. ", "r²SCAN+rVV10": -1.09, "rev-vdW-DF2": -0.84, "optB88-vdW": -1.03}, {"member": "hydroxylated monoclinic ZrO₂(-111), with 4.5 bridging OH per nm²", "r²SCAN+rVV10": -1.9, "rev-vdW-DF2": -1.36, "optB88-vdW": -1.61, "HSE06-D3(BJ)": -2.0, "ωB97M-V": -2.04}, {"member": "methylated amorphous SiO₂ (a model of SiOCH), with 2.8 Si–CH₃ and 1.4 OH per nm²", "r²SCAN+rVV10": -0.57, "rev-vdW-DF2": -0.43, "optB88-vdW": -0.62, "HSE06-D3(BJ)": -0.65, "ωB97M-V": -0.6}, {"member": "wurtzite CoO(0001) with 5.7 bridging OH per nm² (a model of cobalt's native oxide)", "note": "On the cobalt oxide, rev-vdW-DF2 and optB88-vdW nearly close the slab's gap (to 0.1 and 0.2 eV, against 0.9 in r²SCAN+rVV10 and 2.6 in HSE06-D3(BJ)), so their values there deserve less trust. For two layers' loss by heat they put the products 0.4 to 1.1 eV (18 to 36%) below r²SCAN+rVV10's, where HSE06-D3(BJ) put them 0.3 eV above.", "r²SCAN+rVV10": -0.35, "rev-vdW-DF2": -0.37, "optB88-vdW": -0.48, "HSE06-D3(BJ)": -0.29}]}, {"quantity": "the energy of the fastest reaction's top on the full layer, from the reactants, in eV"}, {"quantity": "the whole precursor's adsorption energy on the layer with one molecule missing, in eV", "methods_and_checks": ["Plane-wave PAW DFT on slabs in the DFT code. Learned potentials proposed the structures, r²SCAN+rVV10 converged them, and any other method is a single point on those. Energies have no zero-point terms. Each member has the fastest of its searched reactions, by transition-state theory at 250 °C and 10 Pa, so the sort can change along the series. A product can fall back until its by-product leaves, or until a further step uses it up, which is assumed to take a second. An H atom that splits off an arriving molecule on a metal is assumed not to return. The layer is one packing in a small periodic cell, on an ideal slab, and a missing molecule repeats in every cell. A real layer has a range of gaps, and boundaries and dirt, and can spread aside to make room. A co-reactant can also change it, as by hydrolysing a silane's remaining ligands. So these numbers don't say whether a real film grows. No barrier in a layer has been checked against a measurement. Forty cases on layers were searched again, from another seed and with twice the effort. In r²SCAN+rVV10, 76 bound states moved by 0.06 eV on average (5% of the binding), and three were lower by 0.2 to 0.9 eV. 126 reactions' tops moved by 0.15 eV (13% of their mean distance from the gas's level): 12 were lower by 0.2 to 1.3 eV, and 14 higher by 0.2 to 1.0. So the fastest rate at 250 °C moved over a hundredfold on 17 of 75 faces. Both searches share their potentials and their rules for sites, and can miss the same path. These are calculated steps on ideal slabs, and no forecast of whether or where a film grows, even where the methods agree. A rule that we built on such steps called 22 of 50 published cases of selective deposition rightly (44%), where always saying “no selectivity” gets 25."], "members": [{"member": "amorphous Al₂O₃ with 7.2 OH per nm²", "r²SCAN+rVV10": -1.17, "rev-vdW-DF2": -0.89, "optB88-vdW": -1.13, "HSE06-D3(BJ)": -1.22, "ωB97M-V": -1.19}, {"member": "amorphous HfO₂ with 6.7 OH per nm²", "r²SCAN+rVV10": -1.12, "rev-vdW-DF2": -0.97, "optB88-vdW": -1.21, "HSE06-D3(BJ)": -1.31, "ωB97M-V": -1.16}, {"member": "amorphous MoO₃ with 4.1 OH per nm² (a model of molybdenum's native oxide)", "r²SCAN+rVV10": -0.66, "rev-vdW-DF2": -0.5, "optB88-vdW": -0.68, "HSE06-D3(BJ)": -0.68, "ωB97M-V": -0.65}, {"member": "amorphous SiO₂ with 4.1 OH per nm²", "r²SCAN+rVV10": -0.84, "rev-vdW-DF2": -0.63, "optB88-vdW": -0.84, "HSE06-D3(BJ)": -0.86, "ωB97M-V": -0.86}, {"member": "amorphous Si₃N₄ with 4.3 NH₂ and 4.3 NH per nm²", "r²SCAN+rVV10": -1.32, "rev-vdW-DF2": -1.07, "optB88-vdW": -1.29, "HSE06-D3(BJ)": -1.41, "ωB97M-V": -1.38}, {"member": "amorphous Ta₂O₅ with 4.7 OH per nm²", "r²SCAN+rVV10": -1.82, "rev-vdW-DF2": -1.46, "optB88-vdW": -1.76, "HSE06-D3(BJ)": -1.91, "ωB97M-V": -1.81}, {"member": "amorphous TiO₂ with 4.1 OH per nm²", "r²SCAN+rVV10": -1.0, "rev-vdW-DF2": -0.76, "optB88-vdW": -0.98, "HSE06-D3(BJ)": -1.19, "ωB97M-V": -0.98}, {"member": "amorphous WO₃ with 4.1 OH per nm² (a model of tungsten's native oxide)", "r²SCAN+rVV10": -0.82, "rev-vdW-DF2": -0.65, "optB88-vdW": -0.84, "HSE06-D3(BJ)": -1.01, "ωB97M-V": -0.85}, {"member": "bare C54-TiSi₂(001)", "r²SCAN+rVV10": -3.13, "rev-vdW-DF2": -2.82, "optB88-vdW": -2.96}, {"member": "bare Co(0001)", "r²SCAN+rVV10": -1.68, "rev-vdW-DF2": -1.24, "optB88-vdW": -1.38}, {"member": "bare Cu(111)", "r²SCAN+rVV10": -1.79, "rev-vdW-DF2": -0.93, "optB88-vdW": -1.18}, {"member": "bare Mo(110)", "r²SCAN+rVV10": -2.67, "rev-vdW-DF2": -2.25, "optB88-vdW": -2.3}, {"member": "bare Pt(111)", "rev-vdW-DF2": -0.59, "optB88-vdW": -0.81}, {"member": "bare Ru(0001)", "note": "It's held by a transfer of charge, with no bond, and so this depends on its coverage.", "r²SCAN+rVV10": -0.69, "rev-vdW-DF2": -0.62, "optB88-vdW": -0.77}, {"member": "bare TiN(100)", "r²SCAN+rVV10": -3.0, "rev-vdW-DF2": -2.29, "optB88-vdW": -2.64}, {"member": "bare W(110)", "r²SCAN+rVV10": -1.6, "rev-vdW-DF2": -0.94, "optB88-vdW": -1.19}, {"member": "bare cubic TaN(100), distorted", "note": "Our TaN(100) has only three planes, which may be too few. ", "r²SCAN+rVV10": -4.27, "rev-vdW-DF2": -3.59, "optB88-vdW": -3.92}, {"member": "hydroxylated monoclinic ZrO₂(-111), with 4.5 bridging OH per nm²", "r²SCAN+rVV10": -2.14, "rev-vdW-DF2": -1.66, "optB88-vdW": -1.91, "HSE06-D3(BJ)": -2.14, "ωB97M-V": -2.24}, {"member": "wurtzite CoO(0001) with 5.7 bridging OH per nm² (a model of cobalt's native oxide)", "note": "On the cobalt oxide, rev-vdW-DF2 and optB88-vdW nearly close the slab's gap (to 0.1 and 0.2 eV, against 0.9 in r²SCAN+rVV10 and 2.6 in HSE06-D3(BJ)), so their values there deserve less trust. For two layers' loss by heat they put the products 0.4 to 1.1 eV (18 to 36%) below r²SCAN+rVV10's, where HSE06-D3(BJ) put them 0.3 eV above.", "r²SCAN+rVV10": -1.85, "rev-vdW-DF2": -1.61, "optB88-vdW": -1.87, "HSE06-D3(BJ)": -1.77}]}, {"quantity": "the energy of the fastest reaction's top on the layer with one molecule missing, from the reactants, in eV"}]}